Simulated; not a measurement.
{"reaction": "Rh(MeCp) + N2O → RhO(MeCp) + N2", "what": "Oxidation in the gas: N2O gives its O to the metal.", "abbreviations": {"MeCp": "methylcyclopentadienyl, C6H7"}, "about": "One reaction of two uncharged molecules in the gas. The first is a precursor for atomic layer or chemical vapour deposition, a fragment of one or the product of its earlier exchanges, and the other a co-reactant, etchant, by-product or radical that it may meet. Such reactions run where doses overlap, and are only analogues of those on a surface. The reaction was listed by rule, so the same pair may react faster in another way, and its molecules may never have been made. Each is taken as a monomer, though some, such as BH3 and many of Al's, dimerise. Formulas show which atoms are joined, and no multiple bonds.", "method": {"program": "PySCF 2.15.1, in Gaussian basis sets with density fitting. Elements beyond Kr have scalar-relativistic core potentials, and lighter ones no relativity.", "search": "The learned potential OrbMol-v2 searched each molecule's shapes, conformers and spins. It sought the path from random guesses with the bonds half made, and by drawing the free molecules together, and followed each saddle down on both sides. Isomers of one complex are taken to interconvert freely.", "structures": "The lowest few forms of each molecule and the lowest path's saddles were relaxed in ωB97X-D3(BJ), in def2-TZVP with def2-SVP on C and H. So were that path's intermediates, and the reactants' complex and the deepest one where the potential binds them by over 34 kJ/mol, in one whole spin. That functional also gave the harmonic vibrations (by finite differences), the dipoles, the Mayer bond orders and the Hirshfeld charges, whose free atoms are spherical, spin-restricted Hartree–Fock ones.", "energies": "Single points on those structures in def2-TZVPD, with no counterpoise correction. ωB97M-V is the main method, and each molecule has the spin that is lowest in it. Open shells are unrestricted, and so is a singlet saddle, pair's complex or molecule with a partly filled d shell, where ωB97X-D3(BJ) finds that lower. Those states were tested for stability only in that functional, from which the others start. The d⁰ molecules of Cr, Ru and Os were tested too, unless a doubt says otherwise, but are taken as open shells only where all four functionals prefer that by 8 kJ/mol or more, since exact exchange favours it. Other singlet molecules are restricted and untested. r²SCAN has no exact exchange, and usually puts barriers too low. Spin–orbit coupling is left out, but for the levels of free O, OH and halogen atoms, which are from separate first-order PBE0 runs in our DFT code.", "CCSD(T)": "On restricted Hartree–Fock orbitals with a frozen core, in def2-TZVPP, plus MP2's change on going to def2-QZVPP. It isn't extrapolated to a complete basis. Transition metals' outer s and p shells, and the d shells of Ga to Br and In to I, are correlated in these valence bases with no counterpoise correction, which overbinds their saddles and complexes (by up to 26 kJ/mol, or 39%, in a few tests in MP2).", "thermal_terms": "Ideal gases at 1 bar, of rigid rotors with unscaled harmonic vibrations, each in one conformer. The entropy of modes under about 100 cm⁻¹ is damped by Grimme's formula. All the methods share these terms.", "rates": "Transition-state theory from the free reactants over each saddle, with Eckart's tunnelling. That is in series with their meeting, as hard spheres 5 Å across, and with the products' parting, by detailed balance with such a meeting (or for a single product, with its falling apart at kT/h). They're forward rates, in the limit of high pressure, with any complex in a steady state. An error of 10 kJ/mol changes one eightfold at 300 °C. The shared entropies' error can be tenfold too, and isn't in the spread."}, "known_errors": ["Against measurements on small molecules, ωB97M-V missed three of our five marks. Its reaction enthalpies are off by 7 kJ/mol on average (8%) in 27 cases with no transition metal, which passed, and by 20 (24%) in 14 with one, which missed. Its 16 rates of abstraction are off threefold on average, which passed. Its 12 other rates are off twentyfold, and their changes between like cases by 106%, which missed. The worst are its only two of transition metals: Ti(NMe2)4 with NH3 is ten million times too slow, for no known reason, and Fe(CO)4 with H2, which changes spin, 20,000 times too fast. Its 20 activation energies are off by 7 kJ/mol (42%), which missed. In that order CCSD(T), which lacks that Ti case, is off by 6%, 16%, elevenfold, eightfold and 21%. Four more cases have no calculated rate. Nearly all the rates are of silanes and germanes, and none is of Mo, W, Ru, Rh or Ir, nor of an exchange between centres, a silylation, an addition to an oxo or a transfer of O.", "In 47 random cases with a rate, most of them small, a separate search from other random starts gave one over ten times higher in 1 (2%), by 300,000 times, and over ten times lower in 2.", "DFT refines only the potential's lowest saddle for a stage, unless that fails. "], "molecules": {"Rh(MeCp)": {"spin": "triplet", "other_spins_over_it_kJ_mol": {"singlet, as one determinant that mixes spins (⟨S²⟩ is 1.00 in ωB97M-V), so the pure spin's gap can be twice this": {"ωB97M-V": 26.9, "PW6B95-D3(BJ)": 24.5, "PBE0-D3(BJ)": 25.5, "r²SCAN-D4": 23.5}}, "charges_e": ["Rh +0.23"], "dipole_D": 1.52, "symmetry_number": 1}, "N2O": {"spin": "singlet", "reacting_bonds": ["N–O 1.18 Å, order 1.74"], "charges_e": ["N +0.22"], "dipole_D": 0.16, "symmetry_number": 1}, "RhO(MeCp)": {"spin": "singlet", "reacting_bonds": ["Rh–O 1.71 Å, order 1.70"], "charges_e": ["Rh +0.36"], "dipole_D": 5.31, "symmetry_number": 1}, "N2": {"spin": "singlet", "dipole_D": 0.0, "symmetry_number": 2}}, "reaction_enthalpy_at_298_K_kJ_mol": {"ωB97M-V": -257.5, "PW6B95-D3(BJ)": -251.2, "PBE0-D3(BJ)": -237.1, "r²SCAN-D4": -288.4, "CCSD(T)": -335.2, "range": "98.1 kJ/mol, 36% of their mean size", "signs": "agree"}, "of_which_zero_point_kJ_mol": -2.8, "reaction_entropy_at_298_K_J_mol_K": -12.2, "ωB97M-V_reaction_free_energy_at_1_bar_kJ_mol": {"100 °C": -252.6, "200 °C": -250.9, "300 °C": -249.2, "400 °C": -247.5}, "paths": [{"whole_spin": "singlet", "tries": 624, "path": "The lowest found. A lower one may exist.", "stages": [{"saddle_between": "the reactants' complex and an intermediate with both the old and the new bonds, by descents in DFT", "imaginary_mode_cm-1": "75i", "enthalpy_over_the_free_reactants_at_298_K_kJ_mol": {"ωB97M-V": 17.6, "PW6B95-D3(BJ)": 6.2, "PBE0-D3(BJ)": -4.9, "r²SCAN-D4": -38.1, "range": "55.7 kJ/mol, 334% of their mean size", "signs": "differ"}, "of_which_zero_point_kJ_mol": 0.1, "entropy_at_298_K_J_mol_K": -163.0, "parting": ["N–O 1.23 Å, order 1.54"], "forming": ["Rh–O 3.21 Å, order 0.09"], "other_bonds_between_the_two": ["Rh–N 2.02 Å, order 0.56"], "charge_on_the_first_reactants_atoms_e": 0.43, "spin_on_them": 0.74, "structure_Å": "Rh 0.00 0.00 0.00; C 1.71 1.93 1.86; H 0.98 1.97 2.67; H 2.39 1.08 2.06; H 2.30 2.86 1.87; C 1.04 1.75 0.54; C -0.28 2.22 0.18; H -0.99 2.69 0.85; C -0.51 1.84 -1.17; H -1.43 2.00 -1.73; C 0.70 1.26 -1.70; H 0.83 0.89 -2.72; C 1.66 1.22 -0.67; H 2.68 0.84 -0.74; N 0.67 -1.32 1.38; N 0.66 -2.47 1.09; O 0.56 -3.16 0.07"}]}, {"whole_spin": "triplet", "tries": 768, "path": "The lowest found. A lower one may exist.", "stages": [{"saddle_between": "the reactants' complex and the products' complex, by descents on the potential, whose saddle is like this one", "imaginary_mode_cm-1": "613i", "enthalpy_over_the_free_reactants_at_298_K_kJ_mol": {"ωB97M-V": -38.6, "PW6B95-D3(BJ)": -32.6, "PBE0-D3(BJ)": -31.9, "r²SCAN-D4": -79.3, "range": "47.4 kJ/mol, 104% of their mean size", "signs": "agree"}, "of_which_zero_point_kJ_mol": -5.4, "entropy_at_298_K_J_mol_K": -149.6, "parting": ["N–O 1.55 Å, order 0.74"], "forming": ["Rh–O 1.98 Å, order 0.61"], "other_bonds_between_the_two": ["Rh–N 2.26 Å, order 0.34"], "charge_on_the_first_reactants_atoms_e": 0.35, "spin_on_them": 1.02, "structure_Å": "Rh 0.00 0.00 0.00; C 1.16 2.51 1.65; H 0.37 2.44 2.41; H 2.02 1.92 1.99; H 1.47 3.56 1.57; C 0.66 2.01 0.32; C -0.69 2.10 -0.16; H -1.54 2.50 0.39; C -0.72 1.50 -1.45; H -1.61 1.35 -2.07; C 0.62 1.12 -1.80; H 0.91 0.63 -2.74; C 1.48 1.47 -0.74; H 2.55 1.31 -0.69; N -0.71 -2.14 -0.11; N -0.39 -2.27 0.98; O 0.23 -1.03 1.68"}], "lowest_complexes_found": [{"what": "the products' complex", "enthalpy_over_the_free_reactants_at_298_K_kJ_mol": {"ωB97M-V": -234.6, "PW6B95-D3(BJ)": -232.5, "PBE0-D3(BJ)": -229.1, "r²SCAN-D4": -284.5, "range": "55.4 kJ/mol, 23% of their mean size", "signs": "agree"}, "entropy_at_298_K_J_mol_K": -142.0, "parting": ["N–O 3.65 Å, order 0.00"], "forming": ["Rh–O 1.79 Å, order 1.30"], "other_bonds_between_the_two": ["Rh–N 2.05 Å, order 0.41"], "charge_on_the_first_reactants_atoms_e": 0.29, "spin_on_them": 1.01}, {"what": "the reactants' complex", "enthalpy_over_the_free_reactants_at_298_K_kJ_mol": {"ωB97M-V": -60.7, "PW6B95-D3(BJ)": -74.1, "PBE0-D3(BJ)": -83.4, "r²SCAN-D4": -109.2, "range": "48.5 kJ/mol, 59% of their mean size", "signs": "agree"}, "entropy_at_298_K_J_mol_K": -134.0, "parting": ["N–O 1.18 Å, order 1.83"], "forming": ["Rh–O 4.34 Å, order 0.03"], "other_bonds_between_the_two": ["Rh–N 2.05 Å, order 0.26"], "charge_on_the_first_reactants_atoms_e": -0.02, "spin_on_them": 1.88}]}], "rates": {"whole_spin": "triplet", "°C": [100, 200, 300, 400], "log10_rate_constant_cm3_per_molecule_and_s": {"ωB97M-V": [-9.5, -10.0, -10.6, -11.0], "PW6B95-D3(BJ)": [-9.9, -10.6, -11.1, -11.4], "PBE0-D3(BJ)": [-10.0, -10.7, -11.2, -11.5], "r²SCAN-D4": [-9.4, -9.4, -9.3, -9.3], "range": [0.6, 1.3, 1.9, 2.2]}, "ωB97M-V_log10_chance_per_collision": [-0.1, -0.6, -1.2, -1.7], "ωB97M-V_limited_at_300_°C_by": "a saddle", "ωB97M-V_tunnelling_factor_at_the_highest_saddle": [1.0, 1.0, 1.0, 1.0]}, "doubts": ["N2O's saddles are easily missed. In 49 such reactions of carbonyls, half as many tries again raised three rates (6%) by two to six powers of ten, so a far faster path may exist.", "Some of these results are doubtful; see the notes after them."], "notes_on_the_results": {"doubts": ["The singlet saddle mixes spins (⟨S²⟩ is 0.94 in ωB97M-V, for 0), so one determinant describes it poorly, and nothing was projected out.", "In DFT the singlet path stops at an intermediate, and the rest of the way wasn't followed, so a higher saddle may have been missed.", "The rate is the triplet path's, which the products in their lowest spins can reach only by a change of spin. That crossing wasn't calculated, and can make it far slower, unless they can first form in that spin at little cost.", "Its highest saddle lies below the free reactants in electronic energy, where transition-state theory overstates the rate. No barrier was sought on the way into the complex before it."]}, "run_times": ["search over shapes, conformers and spins, with the learned potential OrbMol-v2, 4 runs (2 to 15 atoms): 12 to 83 s each on 4 vCPUs (AMD EPYC, Intel Xeon).", "ωB97X-D3(BJ) relaxations and vibrations, and single points in four functionals, in PySCF, 2 runs (14 to 15 atoms): 1,086 to 1,414 s each on 8 vCPUs (AMD EPYC).", "ωB97X-D3(BJ) relaxations and vibrations, and single points in four functionals, in PySCF, 2 runs (2 to 3 atoms): 9 to 39 s each on 4 vCPUs (AMD EPYC).", "search for a reaction's path, with the learned potential OrbMol-v2, 6 runs (17 atoms): 638 to 1,179 s each on 16 vCPUs (AMD EPYC, Intel Xeon).", "ωB97X-D3(BJ) saddle search and vibrations, and single points in four functionals, in PySCF, 2 runs (17 atoms): 3,384 to 8,204 s each on 8 vCPUs (AMD EPYC).", "ωB97X-D3(BJ) relaxation of a complex, its vibrations, and single points in four functionals, in PySCF, 2 runs (17 atoms): 2,426 to 3,204 s each on 8 vCPUs (AMD EPYC).", "CCSD(T) in a triple-zeta basis, and MP2 in that and a quadruple-zeta one, in PySCF, 2 runs (14 to 15 atoms): 3,877 to 9,643 s each on 32 vCPUs (AMD EPYC).", "CCSD(T) in a triple-zeta basis, and MP2 in that and a quadruple-zeta one, in PySCF, 2 runs (2 to 3 atoms): 11 to 19 s each on 4 vCPUs (AMD EPYC)."]}